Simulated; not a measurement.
{"formula": "AgInGeTe4", "space_group": "I-4", "property": "Bader charges", "method": {"name": "r²SCAN+rVV10, with Bader's analysis of the density", "program": "our DFT code", "known_error": "In our tests on over 100 crystals, our DFT code's and VASP's mean charges of an element differed by 0.01 e in the median, and by about 0.3 e at most, in perchlorates, where our DFT code's match a calculation with all the electrons."}, "notes": ["A Bader charge is not an oxidation state: in a salt it's usually smaller, and in an alloy it also counts how the atoms share the space.", "Our own script averages the atoms' charges, and gives any maximum of the density on a bond between two like atoms of a non-metal or metalloid to those atoms.", "The values leave out spin–orbit coupling.", "The remaining notes are on the crystal's structure and ground state.", "r²SCAN+rVV10 puts Cu's and Ag's filled d levels too high, so such a compound's gap is typically 0.6 to 1.1 eV too narrow, and can close.", "With spin–orbit coupling a gap in r²SCAN+rVV10 is usually too narrow, so it needn't be nearer the real one than the gap without."], "values": {"mean_charges_e": {"Ag": 0.12, "In": 0.79, "Ge": 0.42, "Te": -0.33}, "mean_basin_volumes_Å3": {"Ag": 25.1, "In": 24.4, "Ge": 20.7, "Te": 38.6}}, "structure": {"cell": {"a": 6.145, "c": 11.901}, "sites": [["Ag", "2a", 0, 0, 0], ["In", "2c", 0, 0.5, 0.25], ["Ge", "2b", 0, 0, 0.5], ["Te", "8g", 0.2054, 0.2677, 0.6329]], "relaxed_in": "r²SCAN+rVV10", "starting_structure": "a guess, made by putting other elements into another crystal's structure, and relaxing or resizing it with learned potentials"}, "ground_state": {"method": "r²SCAN+rVV10", "program": "our DFT code", "energy_above_hull_meV_per_atom": 0, "magnetic_order": "none"}, "run_times": {"this_property": ["Our DFT code, r²SCAN+rVV10 single point with Bader charges (7 atoms, 200 k-points): 40 s on 4 vCPUs (AMD EPYC)."]}}